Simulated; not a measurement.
{"series": "Wet etching by water, helped by NH₃, with 3 further water molecules: Si–GeH₃, with H or GeH₃ on the centre", "what_changes": "the number of GeH₃ groups on the centre", "about": "These values are gathered from the members' own records, and the series may have further members that aren't given here. A pair of members is compared in the methods that have both. The methods disagree on it if two put it in opposite orders, each by more than any stated margin, and it's otherwise too close to tell if one is within that margin. Signs are counted likewise. A percentage is null where the mean size is within the margin. Agreement between methods doesn't show that they're right.", "quantities": [{"quantity": "the free-energy barrier at 25 °C, in kJ/mol, as the largest rise from the separate reactants, their complex or an intermediate", "methods_and_checks": ["Each cluster is a free molecule, whose name gives the bond that breaks after a dash, or as atoms 1 and 2 of its SMILES, and one step's rate isn't a film's etch rate. The functionals' values are def2-TZVPD single points by PySCF 2.15.1, in SMD water unless another continuum is named, on B3LYP-D4's structures, which a learned potential proposed, and with B3LYP-D4's vibrations. Any CCSD(T) is Psi4 1.11's DLPNO, with MP2's correction to the basis limit and ωB97M-V's solvation. The separate reactants are the cluster alone, and the etchant with its waters, each at 1 mol/L but for water, which is pure. Every method's barrier is along the path whose top is the lowest found by ωB97M-V, though it may start from a minimum beside that path, and every method's highest free energy is on that same path, which needn't be the lowest by the other methods. These calculations missed their check against measurements. ωB97M-V's barriers are 13 kJ/mol (17%) off on average for molecules in water, and order 49 of 53 clearly different pairs rightly, but its differences are about as far off as the measured ones are large. Against films' etch rates it's 27 kJ/mol (30%) off for Si, Ge and their compounds, and 44 (54%) too low for metals' oxides. It orders only 24 of 35 clear pairs of films rightly, and wrongly makes nitride faster than silica in dilute HF, and Ge slower than Si in H₂O₂.", "Water's own path also runs in such a bath, so a barrier above water's doesn't mean that this etchant slows the step."], "members": [{"member": "SiH₃–GeH₃", "note": "Direct.", "ωB97M-V": 71.7, "PBE0-D3(BJ)": 66.0, "r²SCAN-D4": 64.2, "LC-ωPBE-D3(BJ)": 74.4, "ωB97M-V in C-PCM": 72.3}, {"member": "SiH₂(GeH₃)–GeH₃", "note": "Direct.", "ωB97M-V": 78.0, "PBE0-D3(BJ)": 74.2, "r²SCAN-D4": 71.6, "LC-ωPBE-D3(BJ)": 80.8, "ωB97M-V in C-PCM": 78.3}, {"member": "SiH(GeH₃)₂–GeH₃", "note": "Direct. Its record lists a doubt.", "ωB97M-V": 79.9, "PBE0-D3(BJ)": 76.1, "r²SCAN-D4": 74.7, "LC-ωPBE-D3(BJ)": 83.2, "ωB97M-V in C-PCM": 86.1}, {"member": "Si(GeH₃)₃–GeH₃", "note": "Associative.", "ωB97M-V": 90.7, "PBE0-D3(BJ)": 88.3, "r²SCAN-D4": 83.5, "LC-ωPBE-D3(BJ)": 104.6, "ωB97M-V in C-PCM": 89.9}], "agreement": {"margin": 4.0, "all methods": {"on_each_member's_sign": {"agree": 4, "disagree": 0}, "on_each_pair's_order": {"agree": 4, "disagree": 0, "too_close_to_tell": 2}}, "PBE0-D3(BJ) against ωB97M-V": {"on_each_member's_sign": {"agree": 4, "disagree": 0}, "on_each_pair's_order": {"agree": 5, "disagree": 0, "too_close_to_tell": 1}, "mean_difference": -3.93, "mean_absolute_difference_as_percent_of_the_mean_size": 4.9, "mean_absolute_difference_in_changes_between_members_as_percent_of_their_mean_size": 16.8}, "r²SCAN-D4 against ωB97M-V": {"on_each_member's_sign": {"agree": 4, "disagree": 0}, "on_each_pair's_order": {"agree": 5, "disagree": 0, "too_close_to_tell": 1}, "mean_difference": -6.58, "mean_absolute_difference_as_percent_of_the_mean_size": 8.2, "mean_absolute_difference_in_changes_between_members_as_percent_of_their_mean_size": 13.1}, "LC-ωPBE-D3(BJ) against ωB97M-V": {"on_each_member's_sign": {"agree": 4, "disagree": 0}, "on_each_pair's_order": {"agree": 5, "disagree": 0, "too_close_to_tell": 1}, "mean_difference": 5.67, "mean_absolute_difference_as_percent_of_the_mean_size": 7.1, "mean_absolute_difference_in_changes_between_members_as_percent_of_their_mean_size": 57.9}, "ωB97M-V in C-PCM against ωB97M-V": {"on_each_member's_sign": {"agree": 4, "disagree": 0}, "on_each_pair's_order": {"agree": 4, "disagree": 0, "too_close_to_tell": 2}, "mean_difference": 1.57, "mean_absolute_difference_as_percent_of_the_mean_size": 2.5, "mean_absolute_difference_in_changes_between_members_as_percent_of_their_mean_size": 36.2}}}, {"quantity": "the path's highest free energy above the separate reactants at 25 °C, in kJ/mol", "methods_and_checks": ["Each cluster is a free molecule, whose name gives the bond that breaks after a dash, or as atoms 1 and 2 of its SMILES, and one step's rate isn't a film's etch rate. The functionals' values are def2-TZVPD single points by PySCF 2.15.1, in SMD water unless another continuum is named, on B3LYP-D4's structures, which a learned potential proposed, and with B3LYP-D4's vibrations. Any CCSD(T) is Psi4 1.11's DLPNO, with MP2's correction to the basis limit and ωB97M-V's solvation. The separate reactants are the cluster alone, and the etchant with its waters, each at 1 mol/L but for water, which is pure. Every method's barrier is along the path whose top is the lowest found by ωB97M-V, though it may start from a minimum beside that path, and every method's highest free energy is on that same path, which needn't be the lowest by the other methods. These calculations missed their check against measurements. ωB97M-V's barriers are 13 kJ/mol (17%) off on average for molecules in water, and order 49 of 53 clearly different pairs rightly, but its differences are about as far off as the measured ones are large. Against films' etch rates it's 27 kJ/mol (30%) off for Si, Ge and their compounds, and 44 (54%) too low for metals' oxides. It orders only 24 of 35 clear pairs of films rightly, and wrongly makes nitride faster than silica in dilute HF, and Ge slower than Si in H₂O₂.", "Water's own path also runs in such a bath, so a barrier above water's doesn't mean that this etchant slows the step."], "members": [{"member": "SiH₃–GeH₃", "ωB97M-V": 71.7, "PBE0-D3(BJ)": 66.0, "r²SCAN-D4": 64.2, "LC-ωPBE-D3(BJ)": 74.4, "ωB97M-V in C-PCM": 72.3}, {"member": "SiH₂(GeH₃)–GeH₃", "ωB97M-V": 78.0, "PBE0-D3(BJ)": 74.2, "r²SCAN-D4": 71.6, "LC-ωPBE-D3(BJ)": 80.8, "ωB97M-V in C-PCM": 78.3}, {"member": "SiH(GeH₃)₂–GeH₃", "ωB97M-V": 79.9, "PBE0-D3(BJ)": 76.1, "r²SCAN-D4": 74.7, "LC-ωPBE-D3(BJ)": 83.2, "ωB97M-V in C-PCM": 86.1}, {"member": "Si(GeH₃)₃–GeH₃", "ωB97M-V": 90.7, "PBE0-D3(BJ)": 88.3, "r²SCAN-D4": 83.5, "LC-ωPBE-D3(BJ)": 104.6, "ωB97M-V in C-PCM": 89.9}], "agreement": {"margin": 4.0, "all methods": {"on_each_member's_sign": {"agree": 4, "disagree": 0}, "on_each_pair's_order": {"agree": 4, "disagree": 0, "too_close_to_tell": 2}}, "PBE0-D3(BJ) against ωB97M-V": {"on_each_member's_sign": {"agree": 4, "disagree": 0}, "on_each_pair's_order": {"agree": 5, "disagree": 0, "too_close_to_tell": 1}, "mean_difference": -3.93, "mean_absolute_difference_as_percent_of_the_mean_size": 4.9, "mean_absolute_difference_in_changes_between_members_as_percent_of_their_mean_size": 16.8}, "r²SCAN-D4 against ωB97M-V": {"on_each_member's_sign": {"agree": 4, "disagree": 0}, "on_each_pair's_order": {"agree": 5, "disagree": 0, "too_close_to_tell": 1}, "mean_difference": -6.58, "mean_absolute_difference_as_percent_of_the_mean_size": 8.2, "mean_absolute_difference_in_changes_between_members_as_percent_of_their_mean_size": 13.1}, "LC-ωPBE-D3(BJ) against ωB97M-V": {"on_each_member's_sign": {"agree": 4, "disagree": 0}, "on_each_pair's_order": {"agree": 5, "disagree": 0, "too_close_to_tell": 1}, "mean_difference": 5.67, "mean_absolute_difference_as_percent_of_the_mean_size": 7.1, "mean_absolute_difference_in_changes_between_members_as_percent_of_their_mean_size": 57.9}, "ωB97M-V in C-PCM against ωB97M-V": {"on_each_member's_sign": {"agree": 4, "disagree": 0}, "on_each_pair's_order": {"agree": 4, "disagree": 0, "too_close_to_tell": 2}, "mean_difference": 1.57, "mean_absolute_difference_as_percent_of_the_mean_size": 2.5, "mean_absolute_difference_in_changes_between_members_as_percent_of_their_mean_size": 36.2}}}]}